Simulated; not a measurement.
{"material": "P2₁3 RuSi(100) on P-3m1 SnSe₂(0001)", "family": "junctions of semiconductors and insulators", "design": {"substrate": "SnSe2", "film": "RuSi", "fit": 1}, "method": "One abrupt interface between two stoichiometric slabs in vacuum, at 0 K, with the film strained to the substrate. Indices are on the axes of each space group's standard setting. Each crystal was relaxed beforehand in r²SCAN+rVV10 in VASP. The learned potential PET-MAD ranked its faces and endings, and with D3 chose the arrangement, and but for magnetic metals and some other magnets set the film's thinning and inner displacements and each slab's far face, which DFT holds as they are. r²SCAN+rVV10 in our DFT code (PAW, 480 eV, dipole correction) relaxed up to 6 Å on each side of the interface, and the same atoms of each slab alone, for up to three pairs of endings. The values are those of the pair with the highest work of separation less the cost of its two cuts, which is the potential's less what the bare slabs gain in DFT. Band edges are those of the unstrained bulk crystals in HSE06, plus any spin–orbit shift from r²SCAN in VASP, lined up by the atoms' potentials in each slab's middle, and followed to the interface along any field there.", "check_against_measurements": {"summary": "The valence offsets were compared with published measurements on 103 pairs, whatever face was measured, and the conduction offsets on 40, many of them derived from measured gaps. They were 0.91 and 0.93 eV off (root mean square). Half of the valence offsets were within 0.38 eV, but 19 missed by over 1 eV, and the worst by 3.9 eV. Sorted afterwards, those with a face that is said to be made neutral by a partly filled plane, or with a warning of a field, did no better than predicting no change, and those with a gap of over 6 eV were about 1.2 eV off. The work and the dipole are unchecked. About a fifth of the library was added after this comparison: most of its magnets, ordered alloys and semimetals, every crystal of over 24 atoms, and those with Pr, Nd or a noble gas.", "properties": {"valence offset": {"bar": "missed, with a mean error in a change of 0.92 eV, against a bar of 0.35 and 1.76 for predicting no change", "least_change_taken_as_resolved": "0.95 eV"}, "conduction offset": {"bar": "missed, with a mean error in a change of 0.70 eV, against a bar of 0.35 and 1.42 for predicting no change", "least_change_taken_as_resolved": "0.95 eV"}}}, "warnings": ["Nothing tests how far the two crystals would react in time, or whether this interface could be grown. Other faces, endings or oxygen contents can give very different values."], "caution": "Some of these results are doubtful; see the notes after them.", "substrate": {"formula": "SnSe2", "space_group": "P-3m1", "lattice_lengths_A": [3.835, 3.835, 6.22], "face": "(0001)", "cells_in_the_ending": 1, "outer_planes_before_relaxing": "Se, Sn at 1.6 Å", "on_the_relaxed_bare_face": "each element's outermost atom lies at a depth of 0.0 Å for Se and 1.6 Å for Sn", "hse06_gap_eV": 1.27, "r2scan_rvv10_gap_without_spin_orbit_coupling_eV": 0.89, "spin_orbit_coupling_included": true, "bare_ionisation_energy_eV": 6.45, "bare_electron_affinity_eV": 5.19}, "film": {"formula": "RuSi", "space_group": "P2_13", "lattice_lengths_A": [4.701, 4.701, 4.701], "face": "(100)", "cells_in_the_ending": 1, "outer_planes_before_relaxing": "RuSi, RuSi at 1.1 Å, RuSi at 2.4 Å", "on_the_relaxed_bare_face": "each element's outermost atom lies at a depth of 0.0 Å for Ru and 0.1 Å for Si", "note": "The lattice lengths are the unstrained crystal's, and the bare levels the strained film's.", "hse06_gap_eV": 0.7, "r2scan_rvv10_gap_without_spin_orbit_coupling_eV": 0.3, "spin_orbit_coupling_included": true, "bare_ionisation_energy_eV": 4.92, "bare_electron_affinity_eV": 4.23}, "fit": "3 cells of RuSi(100) on 5 of SnSe₂(0001), with [011] along [1-100], in 63.7 Å² and 180 atoms; the film is strained by −0.1% and −3.9% in the plane and +2.8% along its normal", "values": {"valence_offset_eV": 0.79, "conduction_offset_eV": 0.22, "work_of_separation_J_per_m2": 1.34, "shortest_distance_across_A": 2.34, "interface_dipole_eV": -0.74, "alignment": "staggered (type II), with the lower conduction edge in SnSe₂ and the higher valence edge in RuSi"}, "standard_errors": {}, "definitions": {"valence_offset_eV": "The film's valence edge less the substrate's.", "conduction_offset_eV": "The film's conduction edge less the substrate's.", "work_of_separation_J_per_m2": "The energy to part the interface into two relaxed slabs, with the film still strained.", "shortest_distance_across_A": "The shortest distance between an atom of the substrate and one of the film.", "interface_dipole_eV": "How far joining raises the film's levels against the substrate's, from where a common vacuum level puts them."}, "search": ["the learned potential PET-MAD, with D3's dispersion, relaxed 32 placings, and has a work of separation of 1.60 J/m² for this one", "SnSe₂ ends, before relaxing and in one cell of its face, in Se, Sn at 1.6 Å", "RuSi ends, before relaxing and in one cell of its face, in RuSi, RuSi at 1.1 Å, RuSi at 2.4 Å", "RuSi is chiral, and the search may have laid it in either hand"], "other_endings": [], "bonding": "shortest distance across 2.34 Å (Ru–Se, the film's atom first); contacts within 1.17 times their covalent radii and 0.7 Å of both atoms' shortest: Ru–Se 14.1 per nm² at 2.34–3.03 Å, Si–Se 7.9 per nm² at 2.35–2.64 Å", "structure": {"cell_A": [[0.0, 6.642, 0.0], [-9.586, -3.321, 0.0], [0.0, 0.0, 60.48]], "symbols": "Se Sn Se Se Sn Se Se Sn Se Se Sn Se Se Sn Se Se Sn Se Se Sn Se Se Sn Se Se Sn Se Se Sn Se Se Sn Se Se Sn Se Se Sn Se Se Sn Se Se Sn Se Se Sn Se Se Sn Se Se Sn Se Se Sn Se Se Sn Se Ru Si Si Ru Ru Si Si Ru Ru Si Si Ru Ru Si Si Ru Ru Si Si Ru Ru Si Si Ru Ru Si Si Ru Ru Si Si Ru Ru Si Si Ru Ru Si Si Ru Ru Si Si Ru Ru Si Si Ru Ru Si Si Ru Ru Si Si Ru Ru Si Si Ru Ru Si Si Ru Ru Si Si Ru Ru Si Si Ru Ru Si Si Ru Ru Si Si Ru Ru Si Si Ru Ru Si Si Ru Ru Si Si Ru Ru Si Si Ru Ru Si Si Ru Ru Si Si Ru Ru Si Si Ru Ru Si Si Ru Ru Si Si Ru Ru Si Si Ru", "substrate_atoms": 60, "positions_from_the_learned_potential_A": [[-5.74, 1.11, 6.88], [-7.66, 0.0, 8.45], [-7.66, 2.22, 10.03], [-5.75, 1.11, 13.06], [-7.67, -0.0, 14.63], [-7.67, 2.21, 16.21], [-5.75, 1.11, 19.28], [-7.67, -0.0, 20.85], [-7.67, 2.21, 22.43], [-5.74, 1.17, 25.3], [-7.55, -0.1, 26.9], [-7.96, 2.14, 29.86], [-1.91, 1.11, 6.88], [-3.83, 0.0, 8.45], [-3.83, 2.22, 10.03], [-1.92, 1.11, 13.06], [-3.83, -0.0, 14.63], [-3.83, 2.21, 16.21], [-1.92, 1.11, 19.28], [-3.83, -0.0, 20.85], [-3.83, 2.21, 22.43], [-1.8, 1.06, 25.38], [-3.8, 0.05, 26.64], [-4.07, 1.64, 28.72], [-3.83, 4.43, 6.88], [-5.74, 3.32, 8.45], [-5.75, -1.1, 10.03], [-3.83, 4.43, 13.06], [-5.75, 3.32, 14.63], [-5.75, -1.11, 16.21], [-3.83, 4.43, 19.28], [-5.75, 3.32, 20.85], [-5.75, -1.11, 22.43], [-3.82, 4.27, 25.71], [-5.95, 3.27, 27.08], [-5.17, -1.67, 29.77], [-7.66, -2.21, 6.88], [-9.58, -3.32, 8.45], [-9.58, -1.1, 10.03], [-7.67, -2.21, 13.06], [0.0, 0.0, 14.63], [0.0, 2.21, 16.21], [-7.67, -2.21, 19.28], [0.0, 0.0, 20.85], [0.0, 2.21, 22.43], [-7.62, -2.19, 25.21], [-9.46, 3.29, 26.92], [-9.35, -1.16, 29.64], [-9.58, 1.11, 6.88], [-1.91, 3.32, 8.45], [-1.91, 5.54, 10.03], [0.0, 4.43, 13.06], [-1.92, 3.32, 14.63], [-1.92, 5.53, 16.21], [0.0, 4.43, 19.28], [-1.92, 3.32, 20.85], [-1.92, 5.53, 22.43], [-9.53, 1.05, 25.5], [-1.8, 3.19, 27.24], [-1.78, 5.54, 28.98], [-9.52, -3.16, 53.6], [-0.99, 2.34, 53.59], [-7.97, -1.48, 52.84], [-2.65, 0.78, 52.69], [-0.29, 1.75, 51.33], [-2.59, 2.81, 51.31], [-2.01, 0.09, 50.46], [-0.98, 4.31, 50.28], [-0.14, 0.11, 49.02], [-1.01, 2.36, 48.86], [-8.0, -1.54, 48.09], [-2.64, 0.88, 47.88], [-0.25, 1.72, 46.61], [-2.59, 2.8, 46.44], [-1.99, 0.06, 45.67], [-0.97, 4.28, 45.46], [-0.15, 0.12, 44.2], [-1.01, 2.36, 44.02], [-8.0, -1.54, 43.25], [-2.64, 0.88, 43.04], [-0.25, 1.72, 41.78], [-2.59, 2.8, 41.61], [-1.99, 0.06, 40.83], [-0.97, 4.28, 40.63], [-0.15, 0.12, 39.36], [-1.01, 2.36, 39.19], [-8.0, -1.54, 38.42], [-2.64, 0.88, 38.21], [-0.25, 1.72, 36.95], [-2.59, 2.8, 36.78], [-2.0, 0.07, 36.0], [-0.97, 4.3, 35.83], [-0.14, 0.14, 34.53], [-1.02, 2.37, 34.37], [-8.01, -1.57, 33.58], [-2.63, 0.85, 33.45], [-0.38, 1.65, 32.06], [-2.55, 2.78, 31.86], [-1.91, -0.0, 31.14], [-0.72, 4.38, 30.87], [-6.32, 0.16, 53.6], [-7.38, 2.34, 53.59], [-4.78, 1.84, 52.84], [-9.04, 0.78, 52.69], [-6.69, 1.75, 51.33], [-8.98, 2.81, 51.31], [-8.4, 0.09, 50.46], [-7.37, -2.33, 50.28], [-6.53, 0.11, 49.02], [-7.4, 2.36, 48.86], [-4.8, 1.78, 48.09], [-9.03, 0.88, 47.88], [-6.64, 1.72, 46.61], [-8.99, 2.8, 46.44], [-8.38, 0.06, 45.67], [-7.36, -2.36, 45.46], [-6.54, 0.12, 44.2], [-7.4, 2.36, 44.02], [-4.8, 1.78, 43.25], [-9.03, 0.88, 43.04], [-6.64, 1.72, 41.78], [-8.99, 2.8, 41.61], [-8.38, 0.06, 40.83], [-7.36, -2.36, 40.63], [-6.54, 0.12, 39.36], [-7.4, 2.36, 39.19], [-4.8, 1.78, 38.42], [-9.03, 0.88, 38.21], [-6.64, 1.72, 36.95], [-8.99, 2.8, 36.78], [-8.38, 0.07, 36.0], [-7.36, -2.35, 35.8], [-6.52, 0.13, 34.53], [-7.38, 2.36, 34.39], [-4.79, 1.76, 33.59], [-9.03, 0.84, 33.47], [-6.72, 1.75, 32.12], [-9.08, 2.8, 32.08], [-8.16, -0.01, 31.46], [-7.39, -2.2, 31.06], [-3.12, 3.48, 53.6], [-4.18, -0.98, 53.59], [-1.58, 5.16, 52.84], [-5.84, 4.1, 52.69], [-3.49, 5.07, 51.33], [-5.78, -0.51, 51.31], [-5.21, 3.41, 50.46], [-4.17, 0.99, 50.28], [-3.34, 3.43, 49.02], [-4.2, -0.96, 48.86], [-1.61, 5.1, 48.09], [-5.83, 4.2, 47.88], [-3.45, 5.05, 46.61], [-5.79, -0.52, 46.44], [-5.19, 3.38, 45.67], [-4.16, 0.96, 45.46], [-3.35, 3.44, 44.2], [-4.21, -0.96, 44.02], [-1.61, 5.1, 43.25], [-5.83, 4.2, 43.04], [-3.45, 5.05, 41.78], [-5.79, -0.52, 41.61], [-5.19, 3.38, 40.83], [-4.16, 0.96, 40.63], [-3.35, 3.44, 39.36], [-4.21, -0.96, 39.19], [-1.61, 5.1, 38.42], [-5.83, 4.2, 38.21], [-3.45, 5.05, 36.95], [-5.79, -0.52, 36.78], [-5.19, 3.39, 36.0], [-4.16, 0.97, 35.81], [-3.33, 3.44, 34.54], [-4.16, -0.95, 34.36], [-1.61, 5.09, 33.6], [-5.8, 4.2, 33.42], [-3.43, 4.99, 32.08], [-5.74, -0.46, 32.05], [-5.01, 3.25, 31.34], [-4.08, 1.1, 31.03]], "relaxed_positions_A": [[-5.74, 1.11, 6.88], [-7.66, 0.0, 8.45], [-7.66, 2.22, 10.03], [-5.75, 1.11, 13.06], [-7.67, 0.0, 14.63], [-7.67, 2.21, 16.21], [-5.75, 1.11, 19.28], [-7.67, 0.0, 20.85], [-7.67, 2.21, 22.43], [-5.69, 1.13, 25.31], [-7.52, -0.17, 26.85], [-7.83, 2.24, 29.93], [-1.91, 1.11, 6.88], [-3.83, 0.0, 8.45], [-3.83, 2.22, 10.03], [-1.92, 1.11, 13.06], [-3.83, 0.0, 14.63], [-3.83, 2.21, 16.21], [-1.92, 1.11, 19.28], [-3.83, 0.0, 20.85], [-3.83, 2.21, 22.43], [-1.74, 1.07, 25.45], [-3.74, 0.06, 26.73], [-4.12, 1.72, 28.75], [-3.83, 4.43, 6.88], [-5.74, 3.32, 8.45], [-5.75, -1.1, 10.03], [-3.83, 4.43, 13.06], [-5.75, 3.32, 14.63], [-5.75, -1.11, 16.21], [-3.83, 4.43, 19.28], [-5.75, 3.32, 20.85], [-5.75, -1.11, 22.43], [-3.78, 4.31, 25.7], [-5.96, 3.28, 26.99], [-5.28, -1.69, 29.78], [-7.66, -2.21, 6.88], [-9.58, -3.32, 8.45], [-9.58, -1.1, 10.03], [-7.67, -2.21, 13.06], [0.0, 0.0, 14.63], [0.0, 2.21, 16.21], [-7.67, -2.21, 19.28], [0.0, 0.0, 20.85], [0.0, 2.21, 22.43], [-7.63, -2.21, 25.12], [-9.38, 3.28, 27.01], [-9.38, -1.09, 29.76], [-9.58, 1.11, 6.88], [-1.91, 3.32, 8.45], [-1.91, 5.54, 10.03], [0.0, 4.43, 13.06], [-1.92, 3.32, 14.63], [-1.92, 5.53, 16.21], [0.0, 4.43, 19.28], [-1.92, 3.32, 20.85], [-1.92, 5.53, 22.43], [-9.53, 1.04, 25.54], [-1.79, 3.23, 27.25], [-1.87, 5.43, 29.09], [-9.55, -3.15, 53.69], [-1.03, 2.35, 53.68], [-8.01, -1.47, 52.94], [-2.69, 0.79, 52.79], [-0.33, 1.76, 51.43], [-2.63, 2.83, 51.41], [-2.05, 0.1, 50.56], [-1.02, 4.32, 50.38], [-0.18, 0.12, 49.12], [-1.05, 2.37, 48.95], [-8.04, -1.53, 48.18], [-2.67, 0.89, 47.97], [-0.29, 1.74, 46.71], [-2.63, 2.81, 46.54], [-2.03, 0.07, 45.76], [-1.01, 4.29, 45.56], [-0.19, 0.13, 44.29], [-1.05, 2.37, 44.12], [-8.04, -1.53, 43.35], [-2.67, 0.89, 43.14], [-0.29, 1.74, 41.88], [-2.63, 2.81, 41.71], [-2.03, 0.07, 40.93], [-1.01, 4.29, 40.72], [-0.19, 0.13, 39.46], [-1.05, 2.37, 39.29], [-8.04, -1.53, 38.52], [-2.67, 0.89, 38.3], [-0.29, 1.74, 37.04], [-2.63, 2.81, 36.87], [-2.05, 0.07, 36.08], [-1.02, 4.28, 35.91], [-0.19, 0.12, 34.65], [-1.04, 2.36, 34.46], [-8.06, -1.55, 33.68], [-2.68, 0.87, 33.54], [-0.38, 1.59, 32.17], [-2.61, 2.76, 31.97], [-1.96, -0.05, 31.29], [-0.93, 4.27, 31.06], [-6.36, 0.17, 53.69], [-7.42, 2.35, 53.68], [-4.82, 1.85, 52.94], [-9.08, 0.79, 52.79], [-6.72, 1.76, 51.43], [-9.02, 2.83, 51.41], [-8.44, 0.1, 50.56], [-7.41, -2.32, 50.38], [-6.57, 0.12, 49.12], [-7.44, 2.37, 48.95], [-4.84, 1.79, 48.18], [-9.07, 0.89, 47.97], [-6.68, 1.74, 46.71], [-9.02, 2.81, 46.54], [-8.42, 0.07, 45.76], [-7.4, -2.35, 45.56], [-6.58, 0.13, 44.29], [-7.44, 2.37, 44.12], [-4.84, 1.79, 43.35], [-9.07, 0.89, 43.14], [-6.68, 1.74, 41.88], [-9.02, 2.81, 41.71], [-8.42, 0.07, 40.93], [-7.4, -2.35, 40.72], [-6.58, 0.13, 39.46], [-7.44, 2.37, 39.29], [-4.84, 1.79, 38.52], [-9.07, 0.89, 38.3], [-6.68, 1.74, 37.04], [-9.02, 2.81, 36.87], [-8.44, 0.08, 36.09], [-7.4, -2.34, 35.91], [-6.56, 0.13, 34.64], [-7.43, 2.37, 34.48], [-4.83, 1.77, 33.71], [-9.05, 0.86, 33.57], [-6.71, 1.73, 32.22], [-9.11, 2.73, 32.04], [-8.24, -0.02, 31.55], [-7.39, -2.23, 31.18], [-3.16, 3.5, 53.69], [-4.22, -0.97, 53.68], [-1.62, 5.18, 52.94], [-5.88, 4.11, 52.79], [-3.53, 5.08, 51.43], [-5.82, -0.5, 51.41], [-5.24, 3.42, 50.56], [-4.21, 1.0, 50.38], [-3.38, 3.44, 49.12], [-4.24, -0.95, 48.95], [-1.65, 5.11, 48.18], [-5.87, 4.21, 47.97], [-3.49, 5.06, 46.71], [-5.83, -0.51, 46.54], [-5.23, 3.39, 45.76], [-4.2, 0.97, 45.56], [-3.39, 3.45, 44.29], [-4.24, -0.95, 44.12], [-1.65, 5.11, 43.35], [-5.87, 4.21, 43.14], [-3.49, 5.06, 41.88], [-5.83, -0.51, 41.71], [-5.23, 3.39, 40.93], [-4.2, 0.97, 40.72], [-3.39, 3.45, 39.46], [-4.24, -0.95, 39.29], [-1.65, 5.11, 38.52], [-5.87, 4.21, 38.3], [-3.49, 5.06, 37.04], [-5.83, -0.51, 36.87], [-5.24, 3.4, 36.09], [-4.21, 0.97, 35.92], [-3.39, 3.44, 34.64], [-4.21, -0.95, 34.46], [-1.64, 5.11, 33.68], [-5.86, 4.21, 33.52], [-3.5, 4.99, 32.23], [-5.75, -0.48, 32.08], [-5.03, 3.27, 31.4], [-4.09, 1.09, 31.01]], "largest_force_eV_per_A": 0.06}, "notes_on_the_results": {"warnings": ["Alone, the slab of RuSi has states deep in its gap, as a face that isn't fully reconstructed does. Its bare levels, the dipole and the work may therefore be far from a real surface's, and so may the line-up where the crystals hardly bond.", "The joined cell has rearranged, moving an atom of Se in SnSe₂ by 1.4 Å, and another search could end elsewhere.", "The crystals have begun to react or mix, and the values include that. These atoms have lost at least half of their shortest bonds to their own crystal, and are bonded to the other: 3 Se of SnSe₂ (from Sn to Si)."]}, "run_times": ["structure search with the learned potential PET-MAD and D3 (180 atoms): 430 s on 16 vCPUs (Intel Xeon).", "r²SCAN+rVV10 potentials and edges of a bulk crystal in our DFT code, 2 runs (3 to 8 atoms): 5 to 6 s each on 16 vCPUs (AMD EPYC, Intel Xeon).", "HSE06 band edges of a bulk crystal in our DFT code, 2 runs (3 to 8 atoms): 6 to 9 s each on 16 vCPUs (AMD EPYC).", "r²SCAN+rVV10 relaxation of a slab in our DFT code, 3 runs (60 to 180 atoms): 63 to 2,430 s each on 16 vCPUs (AMD EPYC).", "r²SCAN+rVV10 single point of a slab in our DFT code, 3 runs (60 to 180 atoms): 51 to 414 s each on 16 vCPUs (AMD EPYC)."]}